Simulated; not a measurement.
{"formula": "La2NiGe3", "space_group": "P6/mmm", "property": "plasma frequency and Fermi velocity", "method": {"name": "r²SCAN", "program": "The DFT code and BoltzTraP2 26.3.1", "known_error": "In our tests on 28 metals, its plasma frequencies missed the measured ones by 13% in the median and were mostly too high, most of all in the magnets Fe and FeSn, at 1.7 and 2.6 times the measured."}, "notes": ["BoltzTraP2 interpolated the bands from 80 irreducible k-points. The sums over the Fermi surface are at 300 K, without spin–orbit coupling. The plasma frequency is Drude's, unscreened. All electrons are taken to have one mean free path λ, which isn't calculated. Correlations that make electrons heavier are left out."], "structure": {"cell": {"a": 8.37, "c": 4.395}, "sites": [["La", "1a", 0, 0, 0], ["La", "3f", 0.5, 0, 0], ["Ni", "2d", "1/3", "2/3", 0.5], ["Ge", "6m", 0.1733, 0.3466, 0.5]], "relaxed_in": "r²SCAN", "starting_structure": "a guess, made by putting other elements into another crystal's structure, and relaxing or resizing it with learned potentials"}, "values": {"plasma_frequency_eV": 2.67, "rms_fermi_velocity_1e5_m_per_s": 3.87, "resistivity_times_mean_free_path_1e-16_ohm_m2": 27.7, "lowest_plasma_frequency_eV": 2.6, "highest_plasma_frequency_eV": 2.82, "resistivity_times_mean_free_path_along_best_axis_1e-16_ohm_m2": 24.0, "resistivity_times_mean_free_path_along_worst_axis_1e-16_ohm_m2": 30.0}, "ground_state": {"method": "r²SCAN", "program": "dft", "energy_above_hull_meV_per_atom": 0, "magnetic_order": "none"}, "notes_on_the_results": {"notes": ["The plasma frequency is 2.60 eV in the ab plane and 2.82 along c, with a root mean square of 2.67. On their own k-mesh, these sums have 0.41 states per eV and atom at the Fermi level.", "The resistivity times λ is 30.0 × 10⁻¹⁶ Ω m² in the ab plane and 24.0 along c, with a harmonic mean of 27.7."]}, "run_times": {"this_property": ["r²SCAN single point with band energies (12 atoms, 225 k-points, bands at 42 k-points): 19 s on 4 vCPUs (AMD EPYC).", "r²SCAN single point with band energies, 2 runs (12 atoms, 225 k-points): 12 s (bands at 80 k-points) and 51 s (bands at 320 k-points) on 16 vCPUs.", "BoltzTraP2, band interpolation and Boltzmann transport, 2 runs (12 atoms, 6 bands): 2 s (42 irreducible k-points) and 3 s (80 irreducible k-points) on 4 vCPUs (AMD EPYC).", "Together these used 18 vCPU-minutes."]}}